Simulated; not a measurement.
{"formula": "K2SiS3", "space_group": "P-1", "property": "Bader charges", "method": {"name": "r²SCAN+rVV10, with Bader's analysis of the density", "program": "our DFT code", "known_error": "In our tests on over 100 crystals, our DFT code's and VASP's mean charges of an element differed by 0.01 e in the median, and by about 0.3 e at most, in perchlorates, where our DFT code's match a calculation with all the electrons."}, "notes": ["A Bader charge is not an oxidation state: in a salt it's usually smaller, and in an alloy it also counts how the atoms share the space.", "Our own script averages the atoms' charges, and gives any maximum of the density on a bond between two like atoms of a non-metal or metalloid to those atoms.", "The remaining notes are on the crystal's structure and ground state.", "The gap in r²SCAN+rVV10 is typically 20 to 30% too narrow, by our tests."], "values": {"mean_charges_e": {"K": 0.83, "Si": 2.68, "S": -1.45}, "mean_basin_volumes_Å3": {"K": 21.7, "Si": 5.9, "S": 36.6}}, "structure": {"cell": {"a": 6.595, "b": 7.096, "c": 8.107, "alpha": 73.75, "beta": 69.21, "gamma": 65.06}, "sites": [["K", "2i", 0.085, 0.2018, 0.1339], ["K", "2i", 0.3345, 0.5603, 0.3093], ["Si", "2i", 0.3712, 0.0562, 0.6827], ["S", "2i", 0.1788, 0.3669, 0.7209], ["S", "2i", 0.2771, 0.9704, 0.486], ["S", "2i", 0.3794, 0.8271, 0.907]], "relaxed_in": "r²SCAN+rVV10", "starting_structure": "a guess, made by putting other elements into another crystal's structure, and relaxing or resizing it with learned potentials"}, "ground_state": {"method": "r²SCAN+rVV10", "program": "our DFT code", "energy_above_hull_meV_per_atom": 0, "magnetic_order": "none"}, "run_times": {"this_property": ["Our DFT code, r²SCAN+rVV10 single point with Bader charges (12 atoms, 120 k-points): 12 s on 16 vCPUs (Intel Xeon)."]}}